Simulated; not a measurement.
{"formula": "Cu3SnO4", "space_group": "I-42m", "property": "magnetocrystalline anisotropy and orbital moments", "method": {"name": "r²SCAN with spin–orbit coupling, by second variation with a local stand-in for r²SCAN's exchange–correlation kernel in the spins' response", "program": "dft", "known_error": "On 20 ferromagnetic metals in our tests, given their measured structures and orders, it had the measured easy direction for 15 and the anisotropy constant within a factor of two for 10, but another order can reverse its sign."}, "notes": ["These values belong to the calculated collinear order, which may well not be the real one, and another order would have others.", "The finest k-mesh has 3,456 points, with 67 empty bands and a smearing of 0.1 eV.", "An element's sites are numbered as they come in the structure.", "The remaining notes are on the crystal's structure and ground state.", "r²SCAN+U can choose the wrong magnetic order, or give one to a crystal that really has none."], "caution": "The crystal's structure or ground state is in some doubt; see the notes after the results.", "structure": {"cell": {"a": 4.77, "c": 8.992}, "sites": [["Cu", "2a", 0, 0, 0], ["Cu", "4d", 0, 0.5, 0.25], ["Sn", "2b", 0, 0, 0.5], ["O", "8i", 0.2522, 0.2522, 0.1164]], "relaxed_in": "r²SCAN+U (U = 3 eV on Cu)", "starting_structure": "a guess, made by putting other elements into a known structure and scaling its cell"}, "values": {"anisotropy_constant_MJ_per_m3": null}, "ground_state": {"method": "r²SCAN+U", "program": "dft", "energy_above_hull_meV_per_atom": 272, "magnetic_order": "ferromagnetic", "kind_of_order_is_decided_in_this_method": false}, "notes_on_the_results": {"notes": ["None of the figures below is given as a value, since it is an oxide or a halide that comes out as a metal, which is often false and then spoils the anisotropy.", "Spin–orbit coupling is added to the collinear state by second variation. In r²SCAN the spin moments within atomic spheres are Cu1 0.38, Cu2 0.24, O 0.06 μB. This calculation leaves out the U, so its moments and gap differ from the ground state's. The net spin moment gives μ₀M = 0.12 T.", "The easy axis comes out as c. Spins at right angles to it, along a, cost 0.0389 meV per magnetic atom more, so K = 0.061 MJ/m³, to within about 0.060 from the k-points and their smearing.", "Orbital moments within atomic spheres, in second variation, with the spins along c and then along a, and positive where parallel to the atom's spin: Cu1 0.098 and 0.043; Cu2 0.055 and 0.057; O −0.003 and −0.003 μB.", "The remaining notes are on the crystal's structure and ground state.", "The magnetic order is undecided, since the lowest states are too close to rank with confidence.", "The crystal comes out as a metal with its U, which suits insulators: a U favours moments, and an order of charges or orbitals that would open a gap can be missed."]}, "run_times": {"this_property": ["r²SCAN single point with force-theorem magnetic anisotropy, 2 runs (8 atoms, 432 k-points, spin-polarised): 91 s to 1.8 min each on 4 vCPUs (AMD EPYC).", "r²SCAN single point with force-theorem magnetic anisotropy, 2 runs (8 atoms, 432 k-points, 3,456-point k-mesh for the non-self-consistent bands, spin-polarised): 64 to 65 s each on 16 vCPUs (AMD EPYC).", "pymatgen, Ewald sums of magnetic dipoles: 1 s on 4 vCPUs (AMD EPYC).", "Together these used 48 vCPU-minutes."]}}